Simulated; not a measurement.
{"material": "amorphous Si₅₉Y₄₁ oxynitride with 8% N", "family": "silicate, aluminate and oxynitride glasses", "design": {"Al": 0, "Mg": 0, "Sr": 0, "La": 0, "Y": 41, "Sc": 0, "Ta": 0, "Ti": 0, "nitrogen": 8}, "nominal_atomic_percent": {"Si": 21.64, "Y": 15.04, "O": 58.25, "N": 5.07}, "method": "One small cell of this glass, which a learned potential quenched from the melt. r²SCAN in the DFT code relaxed the atoms without spin, in a cell whose volume the potential had set, and HSE06 was run on the result. A gap lies between a cell's highest filled and lowest empty levels at Γ, so tail and defect states count. The formation energy is from the elements' crystals and O₂ and N₂ molecules, with no correction. The quench is many orders of magnitude faster than any real melt's, and the glass has no hydrogen or pores, so a deposited film may be denser or lighter. This composition may crystallise, unmix or lose nitrogen when it is really melted.", "check_against_measurements": "None of these values has been checked against measurements.", "atoms_in_the_cell": {"N": 4, "O": 46, "Si": 17, "Y": 12}, "shows_crystalline_order": false, "formation_energy_ev_per_atom": -3.115, "r2scan_gap_ev": 4.175, "hse06_gap_ev": 5.134, "relaxation": {"converged": true, "steps": 5, "energy_change_ev": -0.085, "largest_force_left_ev_per_angstrom": 0.067}, "structure_from_the_learned_potential": {"cubic_cell_side_angstrom": 10.235, "positions_angstrom": {"N": [[7.026, 0.579, 0.486], [9.167, 6.976, 7.85], [3.117, 7.199, 9.688], [0.318, 2.315, 6.802]], "O": [[9.612, 5.218, 5.812], [5.183, 8.916, 9.697], [3.098, 7.642, 2.014], [0.668, 0.977, 1.549], [2.744, 3.713, 5.879], [7.083, 6.273, 4.855], [3.82, 7.897, 4.562], [2.795, 2.14, 2.784], [8.828, 7.023, 0.423], [4.463, 4.661, 0.02], [6.107, 0.427, 8.07], [9.283, 9.671, 6.927], [7.809, 8.858, 9.075], [4.698, 6.003, 2.908], [6.689, 5.04, 1.344], [5.311, 3.026, 1.964], [4.773, 0.531, 2.759], [0.415, 3.127, 3.139], [7.752, 1.414, 4.204], [8.002, 2.744, 6.664], [9.16, 7.606, 5.19], [4.611, 5.459, 6.006], [2.163, 6.032, 4.091], [8.516, 2.876, 1.189], [9.126, 6.628, 2.931], [2.933, 9.839, 8.669], [4.133, 7.903, 7.312], [9.272, 9.193, 2.205], [5.194, 3.11, 4.744], [6.953, 8.074, 2.035], [9.334, 4.284, 8.374], [1.105, 8.234, 6.664], [2.43, 2.778, 8.337], [1.309, 3.439, 0.821], [6.511, 2.98, 9.744], [5.647, 9.76, 5.131], [1.192, 6.055, 0.854], [1.516, 9.606, 3.414], [6.654, 6.543, 9.183], [8.878, 1.786, 9.02], [4.964, 2.915, 7.18], [3.775, 1.626, 0.459], [2.58, 1.077, 6.275], [1.28, 5.479, 7.709], [8.461, 4.546, 3.774], [1.136, 8.778, 0.803]], "Si": [[2.049, 7.428, 0.745], [9.673, 8.153, 6.617], [7.806, 2.018, 0.045], [4.187, 1.804, 1.969], [3.37, 6.799, 3.392], [0.643, 9.683, 2.082], [8.074, 7.259, 9.163], [4.411, 3.848, 5.98], [1.329, 2.384, 2.037], [9.907, 5.494, 7.437], [6.583, 9.845, 9.412], [8.706, 6.099, 4.578], [9.195, 2.759, 7.752], [3.788, 8.459, 8.803], [5.769, 3.917, 0.606], [8.533, 7.737, 1.882], [1.99, 2.571, 6.773]], "Y": [[6.395, 1.425, 6.01], [4.233, 1.507, 8.697], [9.312, 2.778, 4.777], [0.987, 0.061, 7.662], [5.69, 7.673, 5.804], [2.338, 4.731, 9.629], [6.971, 0.059, 2.724], [3.371, 10.12, 4.405], [2.528, 6.519, 6.188], [9.658, 4.656, 1.683], [6.225, 4.609, 3.533], [5.324, 6.825, 0.72]]}}, "structure_relaxed_by_dft": {"cubic_cell_side_angstrom": 10.235, "positions_angstrom": {"N": [[7.004, 0.587, 0.487], [9.167, 6.994, 7.848], [3.116, 7.192, 9.681], [0.312, 2.307, 6.817]], "O": [[9.617, 5.244, 5.819], [5.192, 8.896, 9.692], [3.084, 7.617, 2.014], [0.668, 0.963, 1.533], [2.732, 3.718, 5.897], [7.089, 6.276, 4.829], [3.786, 7.906, 4.56], [2.792, 2.115, 2.777], [8.861, 7.061, 0.44], [4.478, 4.691, 0.044], [6.117, 0.422, 8.061], [9.283, 9.689, 6.92], [7.816, 8.869, 9.086], [4.715, 6.023, 2.935], [6.698, 5.038, 1.367], [5.315, 3.021, 1.961], [4.766, 0.531, 2.734], [0.43, 3.092, 3.131], [7.723, 1.446, 4.189], [8.005, 2.773, 6.65], [9.159, 7.632, 5.189], [4.597, 5.445, 5.981], [2.17, 6.019, 4.089], [8.513, 2.868, 1.193], [9.139, 6.633, 2.941], [2.941, 9.824, 8.633], [4.163, 7.899, 7.305], [9.276, 9.202, 2.233], [5.187, 3.093, 4.752], [6.969, 8.082, 2.046], [9.314, 4.295, 8.374], [1.104, 8.243, 6.681], [2.426, 2.759, 8.347], [1.296, 3.417, 0.801], [6.499, 2.992, 9.748], [5.661, 9.772, 5.087], [1.205, 6.027, 0.851], [1.517, 9.607, 3.411], [6.701, 6.527, 9.241], [8.842, 1.799, 9.007], [4.939, 2.902, 7.18], [3.751, 1.643, 0.451], [2.567, 1.084, 6.265], [1.27, 5.468, 7.705], [8.491, 4.545, 3.781], [1.129, 8.748, 0.807]], "Si": [[2.048, 7.403, 0.74], [9.677, 8.171, 6.618], [7.785, 2.027, 0.049], [4.181, 1.812, 1.947], [3.368, 6.794, 3.393], [0.649, 9.672, 2.076], [8.099, 7.276, 9.184], [4.402, 3.837, 5.977], [1.337, 2.366, 2.017], [9.896, 5.501, 7.443], [6.578, 9.845, 9.406], [8.71, 6.112, 4.579], [9.178, 2.776, 7.752], [3.797, 8.448, 8.788], [5.78, 3.929, 0.617], [8.547, 7.744, 1.899], [1.984, 2.571, 6.787]], "Y": [[6.408, 1.435, 6.016], [4.226, 1.49, 8.695], [9.313, 2.765, 4.777], [0.968, 0.07, 7.682], [5.681, 7.685, 5.758], [2.349, 4.709, 9.622], [6.952, 0.058, 2.737], [3.383, 10.135, 4.395], [2.519, 6.513, 6.177], [9.671, 4.633, 1.722], [6.235, 4.602, 3.546], [5.32, 6.819, 0.728]]}}, "run_times": ["a learned potential's quench at 7 K/ps in LAMMPS, 4 melts to a run, 4 runs (398 atoms): 3,286 to 3,378 s each on 4 vCPUs (Intel Xeon).", "a learned potential's quench of 6 small cells in LAMMPS (79 atoms): 200 s on 4 vCPUs (AMD EPYC).", "r²SCAN relaxation, 6 runs (79 to 82 atoms): 21 to 116 s each on 16 vCPUs (AMD EPYC, Intel Xeon).", "r²SCAN single point, 6 runs (79 to 82 atoms): 7 to 14 s each on 16 vCPUs (AMD EPYC).", "HSE06 single point, 6 runs (79 to 82 atoms): 18 to 26 s each on 16 vCPUs (AMD EPYC, Intel Xeon)."]}